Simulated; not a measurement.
{"series": "Adsorption of compounds of W on bare β-Si₃N₄(0001)", "what_changes": "the ligands", "about": "These values are gathered from the members' own records, and the series may have further members that aren't given here. A pair of members is compared in the methods that have both. The methods disagree on it if two put it in opposite orders, each by more than any stated margin, and it's otherwise too close to tell if one is within that margin. Signs are counted likewise. A percentage is null where the mean size is within the margin. Agreement between methods doesn't show that they're right.", "quantities": [{"quantity": "adsorption energy, in eV", "methods_and_checks": ["Plane-wave PAW DFT, with one adsorbate in a periodic slab's cell. A learned potential proposed the poses, r²SCAN+rVV10 relaxed the best, and the other functionals took its lowest structure, which they relaxed again on metals and left as it was elsewhere, so another form may be lower in them. Each value is for the lowest structure found in which the adsorbate stays whole, counted from the clean slab and the free adsorbate, and is negative for binding. A member that reacted in every start, or in effect in its lowest structure, is missing. Reactions weren't searched for and no barrier was calculated, so a member with no remark on a lower product may be only metastable too. Members can also differ in their cell, as each one's coverage shows, and unlike surfaces in their slab's thickness and in how fully they're ended."], "members": [{"member": "WCl5", "note": "0.7 per nm²; W bonded to the surface's N at 1.90 Å, with 1 W–Cl bond much stretched; counted from a metastable form of the clean slab; its class is unchecked against measurements; its own record has a doubt", "r²SCAN+rVV10": -5.13, "rev-vdW-DF2": -4.65, "RPBE-D3": -4.58, "HSE06-D3": -5.62, "ωB97M-V": -5.26}, {"member": "WF6", "note": "0.7 per nm²; F bonded to the surface's Si at 1.71 Å; counted from a metastable form of the clean slab; the search also met a lower product of a reaction, at -6.56 eV in r²SCAN+rVV10; its class is unchecked against measurements; its own record has a doubt", "r²SCAN+rVV10": -1.11, "rev-vdW-DF2": -0.9, "RPBE-D3": -0.86, "HSE06-D3": -0.93}, {"member": "W(CO)6", "note": "0.7 per nm²; O bonded to the surface's Si at 1.63 Å; counted from a metastable form of the clean slab; its class is unchecked against measurements", "r²SCAN+rVV10": -5.43, "rev-vdW-DF2": -4.83, "RPBE-D3": -3.81, "HSE06-D3": -5.61, "ωB97M-V": -5.14}, {"member": "W(NtBu)2(NMe2)2", "note": "0.7 per nm²; N bonded to the surface's Si at 1.73 Å, with 1 W–N bond much stretched; counted from a metastable form of the clean slab; its class is unchecked against measurements; its own record has a doubt", "r²SCAN+rVV10": -5.75, "rev-vdW-DF2": -5.14, "RPBE-D3": -4.68, "HSE06-D3": -5.99, "ωB97M-V": -6.11}], "agreement": {"margin": 0.05, "all methods": {"on_each_member's_sign": {"agree": 4, "disagree": 0}, "on_each_pair's_order": {"agree": 5, "disagree": 1}}, "rev-vdW-DF2 against r²SCAN+rVV10": {"on_each_member's_sign": {"agree": 4, "disagree": 0}, "on_each_pair's_order": {"agree": 6, "disagree": 0}, "mean_difference": 0.475, "mean_absolute_difference_as_percent_of_the_mean_size": 10.9, "mean_absolute_difference_in_changes_between_members_as_percent_of_their_mean_size": 9.3}, "RPBE-D3 against r²SCAN+rVV10": {"on_each_member's_sign": {"agree": 4, "disagree": 0}, "on_each_pair's_order": {"agree": 5, "disagree": 1}, "mean_difference": 0.872, "mean_absolute_difference_as_percent_of_the_mean_size": 20.0, "mean_absolute_difference_in_changes_between_members_as_percent_of_their_mean_size": 32.6}, "HSE06-D3 against r²SCAN+rVV10": {"on_each_member's_sign": {"agree": 4, "disagree": 0}, "on_each_pair's_order": {"agree": 5, "disagree": 0, "too_close_to_tell": 1}, "mean_difference": -0.183, "mean_absolute_difference_as_percent_of_the_mean_size": 6.3, "mean_absolute_difference_in_changes_between_members_as_percent_of_their_mean_size": 14.6}, "ωB97M-V against r²SCAN+rVV10": {"on_each_member's_sign": {"agree": 3, "disagree": 0}, "on_each_pair's_order": {"agree": 2, "disagree": 1}, "mean_difference": -0.0667, "mean_absolute_difference_as_percent_of_the_mean_size": 4.8, "mean_absolute_difference_in_changes_between_members_as_percent_of_their_mean_size": 104.8}}}]}